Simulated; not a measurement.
{"film": "amorphous Ga–Zn oxide (Ga:Zn = 5:1)", "defect": "one F in place of an O", "series": "F atoms in place of O in amorphous Ga–Zn oxide (Ga:Zn = 5:1), from site to site", "method": "Plane-wave PAW DFT in our DFT code, at the one k-point (¼, ¼, ¼) and at the film's own fixed lattice. r²SCAN found the structures, with the middle of a smooth cutoff at 330 eV in the searches and then at 540 eV. HSE06, DD-PBE0 and HISS are single points at those structures, at 510 eV. DD-PBE0 has 1/ε∞ = 0.309 of exact exchange, by the film's calculated ε∞, and HISS is a double range-separated hybrid. An even number of electrons was relaxed without spin, and then tested for a lower magnetic state in r²SCAN, but not in the hybrids. \"HSE06, relaxed\" is no single point, but has each structure converged again in HSE06. At each charge DFT relaxed starting structures about the site. Where a first round of those gave a form of the wanted sort, with an even number of electrons, a learned potential proposed more. The lowest form of that sort was taken, which needn't be the lowest in the cell. Where hops were searched, it then settled, step by step, into any lower minimum that it reaches with its charge kept, either over less than 0.2 eV or, if that minimum is no hop away, by a way no higher than its lowest hop. The film wasn't annealed about it. At +1 it's the ion F⁻ at the chosen O's site, or within 2.5 Å of it. At −1, r²SCAN searched for a form that traps two further electrons on metals, of which one lies within 4.2 Å of that site or of the ion. Where there is none, or the level (+1/−1) lies over the conduction edge, it's a shallow donor as far as this search shows, and any such trap is at most metastable. Its starts had the ion at or beside its site, so that form and level are for an ion that has had no time to diffuse away. Parting into a neutral vacancy and a distant ion is often lower, and is estimated apart, where both were calculated. That adds the vacancy's formation energy to that of the added ion that is its cell's lowest in r²SCAN, with no interaction or barrier. Charge 0 wasn't searched, since all three traps of one electron that we tested gave it to the band in a larger cell. A hop moves the defect by over 1.5 Å, or changes which anions are bonded to each other. It keeps its charge all the way, and in r²SCAN has a barrier back of at least 0.15 eV. Ways on which the charge leaves for a band weren't aimed at, and don't count. A move of under 2.5 Å counts only if the ion both loses a metal and gains one. Changing places with an O was hardly searched. A hop may only cross the void that it's in, and leaving that can take several times as much, so the lowest doesn't show how mobile it is. Its hops were aimed at places between the film's atoms. Most leave its own site vacant, though an O may move in. Those by way of a second vacancy, which may be far lower, weren't searched. A hop's barrier is r²SCAN's highest saddle over the start, with no zero-point energy or correction for images. Where it has several, those within 0.1 eV of that one were tested too, and some lower ones, as where its prefactor is large. Its rate adds the waiting time over any of them that lengthens the wait by a quarter or more in some method. An untested one may still be the slowest. A rate is along that one way, and counts no time in any minimum but the start. A hop's end may fall further. A single hop may be undone, so these aren't the activation energies of diffusion. Climbing-image nudged elastic bands (NEBs) ran towards the likeliest neighbouring minima. A saddle was sought at each hump, and any that converged was relaxed down both sides, until saddles, or NEBs with no hump, joined the two ends, or a few rounds had run. The lowest hops found are given, with each sort of end in turn. Rates are from harmonic transition-state theory with quantum modes and no thermal expansion, times Skodje and Truhlar's tunnelling factor for a parabolic barrier. A prefactor is one saddle's rate divided by exp(−barrier/kT), so it includes the zero-point energy, which the barrier leaves out. Every method's rate has r²SCAN's prefactor, in which any other mode within 15 cm⁻¹ of zero counts as 15. The modes are the whole cell's, at the lower cutoff. Structures and charges are r²SCAN's. A way that was still unjoined after a few rounds of NEBs was dropped, unless those put it under every joined hop, in which case more were run. In, Ga and Zn count as bonded to O, F or N within 2.65, 2.35 and 2.5 Å, and to Cl within 0.35 more. Two anions are bonded within 2.1 Å, or 2.3 with Cl. A metal's count of O leaves out an added O₂. Its bond to O is broken or made if it passes that length by 0.15 Å on both sides.", "film's_making": "The film is modelled by 8 cubic, periodic and stoichiometric cells of 174 atoms, with no surface and no hydrogen of their own. A learned potential cooled each from a melt, at 10 K/ps from 1,900 to 700 K, at no pressure. r²SCAN relaxed the cells to zero pressure, though a cube keeps a shear stress of about 1 GPa, and aged them: it put a vacancy (neutral, and +2) or a proton at each O, or a hydride beside each metal atom, relaxed, undid that and relaxed again, and kept any form that was over 0.04 eV lower with no O–O or metal–metal bond. A wider search can still find lower ones. A sputtered or ALD film isn't made so, and its structure may differ.", "known_errors": "At 14 sites of seven such defects in two compositions, r²SCAN's search was repeated with about twice the starts and paths. Two, of F and Cl in an O's place, found lower starts and hadn't ended. Of the others' 14 lowest barriers, eight stayed within 0.05 eV, and six fell, by 3 to 23%, so a lower hop is often missed. Converged again in cells four times as large, in r²SCAN at the lower cutoff, 13 barriers moved by 0.06 eV (root mean square; 4% of their mean), and one of them by about 20%. Another, which moves 26 atoms, didn't converge there. At the same structures, 94 r²SCAN barriers, none of them O₂'s, differed in VASP by 0.05 eV (root mean square; 4% of their mean), and the oxide ion's by 9%. Against the RPA at the same structures, 131 barriers of F, Cl, N₂ and the oxide ion differed by 8% in r²SCAN, 4% in HSE06, 5% in DD-PBE0 and 14% in HISS (root mean squares, over their mean of 1.3 eV). These defects' prefactors weren't tested, and nor was the harmonic approximation.", "lab_check": "We know of no measured barrier or rate that is surely this defect's, so these values are unchecked.", "cell": {"atoms": "Ga60 Zn12 O102", "side_Å": 12.77, "film's_density_g/cm³": 5.2}, "site": "cell 1, site 151 (Ga2Zn2), an O that was chosen at random, apart from its cell's others", "charges": [{"charge": "+1", "start": {"it_is": "a fluoride ion", "its_anions": [{"atom": "F", "its_metals_(and_how_many_O_each_has)": "Ga at 1.97 Å (4 O), Zn at 2.11 Å (3 O)", "Bader_charge_e": -0.81}]}, "search": "36 relaxations at neighbouring places, 26 NEBs and 32 saddles, some of which may be the same", "hops": [{"hop": "F moves to another place", "its_move_Å": 2.47, "its_metals": {"kept": "Zn", "lost": "Ga", "gained": "Ga"}, "from_its_site_at_the_start_and_the_end_Å": [0.5, 2.4], "an_O_ends_within_1_Å_of_where_it_was": true, "saddles_on_the_way": 2, "film's_change": {"furthest_move": "F by 2.47 Å", "move_over_0.5_Å": "1 F, 3 O and 1 Ga", "bonds_broken": "2 Ga–O and 1 Zn–O", "bonds_made": "2 Ga–O and 1 Zn–O"}, "saddle": {"its_unstable_mode_moves_most": "O", "its_anions": [{"atom": "F", "its_metals_(and_how_many_O_each_has)": "Ga at 1.93 Å (4 O), Zn at 2.04 Å (4 O)", "Bader_charge_e": -0.8}], "moving_O's_metals": "Ga at 1.83 Å (4 O), Ga at 1.88 Å (4 O), Zn at 2.41 Å (5 O)", "atoms_within_3.5_Å_of_the_moving_O_xyz": "O 0.00 0.00 0.00; Ga -0.48 0.67 1.63; Ga 0.49 -1.76 -0.46; Zn 2.30 0.48 -0.55; Ga -1.91 -0.11 -1.49; O -0.61 -1.43 -1.98; O -0.71 2.36 0.86; F 1.36 -1.84 1.27; O -1.56 -0.78 2.21; O 2.22 -1.54 -1.10; O -2.26 1.80 -1.44; O 2.04 0.88 -2.46; O 2.32 2.37 0.04; Ga 0.78 3.29 0.29; O -3.37 -0.46 -0.21", "imaginary_wavenumber_cm⁻¹": 137}, "end": {"it_is": "a fluoride ion", "its_anions": [{"atom": "F", "its_metals_(and_how_many_O_each_has)": "Ga at 1.95 Å (4 O), Zn at 2.08 Å (4 O)", "Bader_charge_e": -0.8}]}, "end_over_the_start_eV": {"r²SCAN": 1.32, "HSE06": 1.4, "DD-PBE0": 1.46, "HISS": 1.57, "HSE06, relaxed": 1.4}, "barrier_eV": {"r²SCAN": 1.54, "HSE06": 1.65, "DD-PBE0": 1.74, "HISS": 1.89, "HSE06, relaxed": 1.65}, "barrier's_range_across_methods": {"eV": 0.34, "percent_of_their_mean": 20}, "zero-point_change_eV": -0.06, "rates": {"100 °C": {"prefactor_THz": 17.0, "log10_of_the_rate_per_second": {"r²SCAN": -7.6, "HSE06": -9.0, "DD-PBE0": -10.2, "HISS": -12.2, "HSE06, relaxed": -9.0}, "range_in_decades": 4.6}, "250 °C": {"prefactor_THz": 13.0, "log10_of_the_rate_per_second": {"r²SCAN": -1.8, "HSE06": -2.8, "DD-PBE0": -3.6, "HISS": -5.1, "HSE06, relaxed": -2.8}, "range_in_decades": 3.3}, "400 °C": {"prefactor_THz": 11.0, "log10_of_the_rate_per_second": {"r²SCAN": 1.5, "HSE06": 0.7, "DD-PBE0": 0.0, "HISS": -1.1, "HSE06, relaxed": 0.7}, "range_in_decades": 2.6}}}], "barriers_of_the_other_hops_that_were_found,_in_r²SCAN_at_the_lower_cutoff_eV": [1.61, 1.88, 2.29, 2.4, 2.42, 2.45, 3.01, 3.03], "notes": ["While its hops were searched, it settled 0.46 eV under the first search's lowest form, in r²SCAN, and they start from there.", "r²SCAN's search also met a minimum 0.12 eV under the start, with the defect 3.1 Å away and 3 of the atoms moved by over 0.5 Å."]}], "note_on_the_runs": "A run of rough relaxations has up to four, with the time of all and the steps of the longest.", "run_times": ["rough r²SCAN relaxations of a search, in our DFT code, 10 runs (174 atoms): 299 to 1,323 s each on 4 vCPUs (AMD EPYC, AMD EPYC 9755, Intel Xeon).", "rough r²SCAN bands, with their saddles and descents, in our DFT code, 26 runs (174 atoms): 297 to 4,209 s each on 4 vCPUs (AMD EPYC, AMD EPYC 9755, Intel Xeon).", "r²SCAN saddle search and single point, in our DFT code (174 atoms): 447 s on 8 vCPUs (AMD EPYC 9755).", "single points in HSE06, DD-PBE0, HISS, with the search for lower states, in our DFT code, 2 runs (174 atoms): 38 to 39 s each on one H100.", "HSE06 saddle search and single point, in our DFT code (174 atoms): 24 s on one H100.", "r²SCAN relaxation and single point, in our DFT code (174 atoms): 283 s on 8 vCPUs (AMD EPYC 9755).", "HSE06 relaxation and single point, in our DFT code (174 atoms): 20 s on one H100.", "the whole cell's rough r²SCAN force constants, by finite differences, in our DFT code, 2 runs (174 atoms): 208 to 221 s each on one H100."]}